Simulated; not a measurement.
{"material": "P6₃/m Si₃N₄(10-10) on Fm-3m PbS(100)", "family": "junctions of semiconductors and insulators", "design": {"substrate": "PbS", "film": "Si3N4", "fit": 1}, "method": "One abrupt interface between two stoichiometric slabs in vacuum, at 0 K, with the film strained to the substrate. Indices are on the axes of each space group's standard setting. Each crystal was relaxed beforehand in r²SCAN+rVV10 in VASP. The learned potential PET-MAD ranked its faces and endings, and with D3 chose the arrangement, and but for magnetic metals and some other magnets set the film's thinning and inner displacements and each slab's far face, which DFT holds as they are. r²SCAN+rVV10 in our DFT code (PAW, 480 eV, dipole correction) relaxed up to 6 Å on each side of the interface, and the same atoms of each slab alone, for up to three pairs of endings. The values are those of the pair with the highest work of separation less the cost of its two cuts, which is the potential's less what the bare slabs gain in DFT. Band edges are those of the unstrained bulk crystals in HSE06, plus any spin–orbit shift, lined up by the atoms' potentials in each slab's middle, and followed to the interface along any field there. The spin–orbit shifts of PbS are HSE06's own, on that build. They're how far the whole zone's edges move, against the mean potential, when the coupling is turned on.", "check_against_measurements": {"summary": "The valence offsets were compared with published measurements on 103 pairs, whatever face was measured, and the conduction offsets on 40, many of them derived from measured gaps. They were 0.91 and 0.93 eV off (root mean square). Half of the valence offsets were within 0.38 eV, but 19 missed by over 1 eV, and the worst by 3.9 eV. Sorted afterwards, those with a face that is said to be made neutral by a partly filled plane, or with a warning of a field, did no better than predicting no change, and those with a gap of over 6 eV were about 1.2 eV off. The work and the dipole are unchecked. About a fifth of the library was added after this comparison: most of its magnets, ordered alloys and semimetals, every crystal of over 24 atoms, and those with Pr, Nd or a noble gas.", "properties": {"valence offset": {"bar": "missed, with a mean error in a change of 0.92 eV, against a bar of 0.35 and 1.76 for predicting no change", "least_change_taken_as_resolved": "0.95 eV"}, "conduction offset": {"bar": "missed, with a mean error in a change of 0.70 eV, against a bar of 0.35 and 1.42 for predicting no change", "least_change_taken_as_resolved": "0.95 eV"}}}, "known_limit": "Our DFT code often warns that a k-mesh, which is shifted off Γ, lacks the crystal's symmetry. For 107 bulk crystals with that warning, the HSE06 gaps were within 0.1 eV of VASP's. Its effect on the slabs is untested.", "warnings": ["Nothing tests how far the two crystals would react in time, or whether this interface could be grown. Other faces, endings or oxygen contents can give very different values."], "caution": "Some of these results are doubtful; see the notes after them.", "substrate": {"formula": "PbS", "space_group": "Fm-3m", "lattice_lengths_A": [5.944, 5.944, 5.944], "face": "(100)", "cells_in_the_ending": 1, "outer_planes_before_relaxing": "PbS, PbS at 3.0 Å", "on_the_relaxed_bare_face": "each element's outermost atom lies at a depth of 0.0 Å for Pb and 0.0 Å for S", "hse06_gap_eV": 0.3, "r2scan_rvv10_gap_without_spin_orbit_coupling_eV": 0.59, "spin_orbit_coupling_included": true, "bare_ionisation_energy_eV": 4.4, "bare_electron_affinity_eV": 4.1}, "film": {"formula": "Si3N4", "space_group": "P6_3/m", "lattice_lengths_A": [7.597, 7.597, 2.903], "face": "(10-10)", "cells_in_the_ending": 1, "outer_planes_before_relaxing": "Si, N₃ at 0.6 Å, Si at 1.1 Å, Si at 1.5 Å", "on_the_relaxed_bare_face": "each element's outermost atom lies at a depth of 0.0 Å for N and 0.5 Å for Si", "note": "The lattice lengths are the unstrained crystal's, and the bare levels the strained film's.", "hse06_gap_eV": 5.78, "r2scan_rvv10_gap_without_spin_orbit_coupling_eV": 4.97, "spin_orbit_coupling_included": false, "bare_ionisation_energy_eV": 8.33, "bare_electron_affinity_eV": 2.54}, "fit": "4 cells of Si₃N₄(10-10) on 5 of PbS(100), with [0001] along [001], in 88.3 Å² and 248 atoms; the film is strained by +2.4% and −2.2% in the plane and +0.4% along its normal", "values": {"valence_offset_eV": -2.37, "conduction_offset_eV": 3.11, "work_of_separation_J_per_m2": 1.29, "shortest_distance_across_A": 2.13, "interface_dipole_eV": 1.55, "alignment": "straddling (type I), with the lower conduction edge in PbS and the higher valence edge in PbS"}, "standard_errors": {}, "definitions": {"valence_offset_eV": "The film's valence edge less the substrate's.", "conduction_offset_eV": "The film's conduction edge less the substrate's.", "work_of_separation_J_per_m2": "The energy to part the interface into two relaxed slabs, with the film still strained.", "shortest_distance_across_A": "The shortest distance between an atom of the substrate and one of the film.", "interface_dipole_eV": "How far joining raises the film's levels against the substrate's, from where a common vacuum level puts them."}, "search": ["the learned potential PET-MAD, with D3's dispersion, relaxed 32 placings, and has a work of separation of 1.27 J/m² for this one", "PbS ends, before relaxing and in one cell of its face, in PbS, PbS at 3.0 Å", "Si₃N₄ ends, before relaxing and in one cell of its face, in Si, N₃ at 0.6 Å, Si at 1.1 Å, Si at 1.5 Å"], "other_endings": [], "bonding": "shortest distance across 2.13 Å (Si–S, the film's atom first); contacts within 1.17 times their covalent radii and 0.7 Å of both atoms' shortest: Si–S 2.3 per nm² at 2.13–2.15 Å, N–Pb 2.3 per nm² at 2.52 Å", "structure": {"cell_A": [[4.203, 4.203, 0.0], [-12.61, 8.407, 0.0], [0.0, 0.0, 56.0]], "symbols": "Pb S Pb S Pb S Pb S Pb S Pb S Pb S Pb S Pb S Pb S Pb S Pb S Pb S Pb S Pb S Pb S Pb S Pb S Pb S Pb S Pb S Pb S Pb S Pb S Pb S Pb S Pb S Pb S Pb S Pb S Pb S Pb S Pb S Pb S Pb S Pb S Pb S Pb S Pb S Pb S Si N N N Si Si N N Si Si N N N Si Si N N N Si Si N N Si Si N N N Si Si N N N Si Si N N Si Si N N N Si Si N N N Si Si N N Si Si N N N Si Si N N N Si Si N N Si Si N N N Si Si N N N Si Si N N Si Si N N N Si Si N N N Si Si N N Si Si N N N Si Si N N N Si Si N N Si Si N N N Si Si N N N Si Si N N Si Si N N N Si Si N N N Si Si N N Si Si N N N Si Si N N N Si Si N N Si Si N N N Si Si N N N Si Si N N Si Si N N N Si", "substrate_atoms": 80, "positions_from_the_learned_potential_A": [[-6.3, 10.51, 7.33], [-8.4, 8.41, 7.37], [-8.4, 8.4, 10.15], [-6.3, 10.51, 10.1], [-6.3, 10.51, 13.26], [-8.41, 8.41, 13.26], [-8.41, 8.41, 16.23], [-6.3, 10.51, 16.23], [-6.3, 10.51, 19.2], [-8.41, 8.41, 19.2], [-8.41, 8.41, 22.17], [-6.3, 10.51, 22.17], [-6.26, 10.46, 25.06], [-8.41, 8.42, 25.24], [-8.38, 8.37, 28.02], [-6.28, 10.48, 28.49], [-2.1, 6.31, 7.33], [-4.2, 4.21, 7.37], [-4.2, 4.2, 10.15], [-2.1, 6.3, 10.1], [-2.1, 6.3, 13.26], [-4.2, 4.2, 13.26], [-4.2, 4.2, 16.23], [-2.1, 6.3, 16.23], [-2.1, 6.3, 19.2], [-4.2, 4.2, 19.2], [-4.2, 4.2, 22.17], [-2.1, 6.3, 22.17], [-2.18, 6.38, 25.25], [-4.2, 4.2, 25.25], [-4.44, 4.45, 28.08], [-2.01, 6.21, 28.03], [-6.3, 6.31, 7.33], [-4.2, 8.41, 7.37], [-4.2, 8.4, 10.15], [-6.3, 6.3, 10.1], [-6.3, 6.3, 13.26], [-4.2, 8.41, 13.26], [-4.2, 8.41, 16.23], [-6.3, 6.3, 16.23], [-6.3, 6.3, 19.2], [-4.2, 8.41, 19.2], [-4.2, 8.41, 22.17], [-6.3, 6.3, 22.17], [-6.3, 6.29, 25.24], [-4.26, 8.46, 25.05], [-3.75, 7.96, 29.0], [-6.37, 6.37, 27.94], [-10.5, 10.51, 7.33], [0.01, 0.01, 7.37], [-8.4, 12.61, 10.15], [-10.5, 10.51, 10.1], [2.1, 2.1, 13.26], [0.0, 0.0, 13.26], [0.0, 0.0, 16.23], [2.1, 2.1, 16.23], [2.1, 2.1, 19.2], [0.0, 0.0, 19.2], [0.0, 0.0, 22.17], [-10.51, 10.51, 22.17], [-10.51, 10.51, 25.27], [-0.03, 0.03, 25.05], [-0.04, 0.03, 29.03], [-10.49, 10.49, 27.94], [-2.1, 2.1, 7.33], [0.01, 4.21, 7.37], [0.0, 4.2, 10.15], [-2.1, 2.1, 10.1], [-2.1, 2.1, 13.26], [0.0, 4.2, 13.26], [0.0, 4.2, 16.23], [-2.1, 2.1, 16.23], [-2.1, 2.1, 19.2], [0.0, 4.2, 19.2], [0.0, 4.2, 22.17], [-2.1, 2.1, 22.17], [-2.03, 2.02, 25.05], [-0.02, 4.23, 25.26], [0.15, 4.05, 28.06], [-2.3, 2.3, 28.38], [-0.31, 6.62, 48.12], [-3.8, 8.01, 48.6], [-1.78, 5.99, 48.67], [-8.6, 6.51, 47.88], [-4.77, 8.98, 47.72], [-2.84, 7.05, 47.73], [-1.38, 7.69, 46.77], [-4.45, 8.66, 46.02], [-7.56, 5.46, 45.15], [-1.25, 7.56, 44.97], [-1.71, 5.92, 44.56], [-8.5, 6.41, 44.1], [-6.54, 4.45, 44.2], [-5.9, 10.11, 43.68], [-6.73, 4.63, 42.49], [-0.79, 5.0, 41.96], [-4.12, 8.32, 41.99], [-1.43, 7.73, 41.75], [-1.92, 6.12, 41.29], [-5.08, 9.29, 40.92], [-8.2, 6.1, 39.99], [-1.8, 6.0, 39.57], [-0.72, 7.02, 38.64], [-8.09, 5.99, 38.27], [-4.37, 8.59, 37.81], [-1.68, 7.99, 37.57], [-9.21, 7.11, 37.6], [-3.27, 7.48, 37.08], [0.1, 6.21, 35.88], [-3.42, 7.63, 35.36], [-1.49, 5.69, 35.38], [-8.28, 6.17, 35.06], [-4.53, 8.73, 34.65], [-2.45, 6.65, 34.32], [-1.33, 7.67, 33.41], [-4.3, 8.5, 32.95], [-7.4, 5.18, 31.92], [-1.15, 7.47, 31.67], [-1.54, 5.75, 31.49], [-8.41, 6.24, 30.94], [-2.24, 8.48, 30.92], [-5.85, 10.05, 30.54], [-7.67, 9.77, 48.12], [1.46, 2.75, 48.6], [-9.14, 9.14, 48.67], [0.85, 5.46, 47.88], [0.48, 3.73, 47.72], [-10.2, 10.2, 47.73], [-8.73, 10.84, 46.77], [0.8, 3.4, 46.02], [1.9, 4.4, 45.15], [-8.6, 10.71, 44.97], [-9.07, 9.07, 44.56], [0.96, 5.36, 44.1], [2.91, 3.39, 44.2], [-0.65, 4.86, 43.68], [2.72, 3.58, 42.49], [-8.15, 8.16, 41.96], [1.13, 3.07, 41.99], [-8.79, 10.89, 41.75], [-9.27, 9.27, 41.29], [0.17, 4.04, 40.92], [1.26, 5.05, 39.99], [-9.16, 9.16, 39.57], [-8.08, 10.18, 38.64], [1.37, 4.94, 38.27], [0.88, 3.33, 37.81], [-9.03, 11.14, 37.57], [0.25, 6.06, 37.6], [1.98, 2.23, 37.08], [-7.26, 9.36, 35.88], [1.8, 2.41, 35.35], [-8.85, 8.85, 35.43], [1.18, 5.13, 35.07], [0.68, 3.52, 34.66], [-9.81, 9.81, 34.39], [-8.73, 10.82, 33.5], [0.73, 3.48, 32.84], [2.19, 4.22, 31.97], [-8.5, 10.62, 31.8], [-8.9, 8.9, 31.53], [1.12, 5.22, 31.02], [3.08, 3.24, 30.99], [-0.35, 4.56, 31.56], [-2.41, 4.52, 48.12], [-5.9, 5.91, 48.6], [-3.88, 3.89, 48.67], [-6.5, 8.61, 47.88], [-6.87, 6.88, 47.72], [-4.94, 4.95, 47.73], [-3.48, 5.59, 46.77], [-6.56, 6.56, 46.02], [-5.45, 7.56, 45.15], [-3.35, 5.45, 44.97], [-3.81, 3.82, 44.56], [-6.4, 8.51, 44.1], [-4.44, 6.55, 44.2], [-8.0, 8.01, 43.68], [-4.63, 6.73, 42.49], [-2.9, 2.9, 41.96], [-6.23, 6.22, 41.99], [-3.53, 5.63, 41.75], [-4.02, 4.02, 41.29], [-7.18, 7.19, 40.92], [-6.1, 8.21, 39.99], [-3.9, 3.9, 39.57], [-2.82, 4.92, 38.64], [-5.99, 8.09, 38.27], [-6.48, 6.48, 37.81], [-3.78, 5.89, 37.57], [-7.11, 9.21, 37.6], [-5.38, 5.38, 37.08], [-2.01, 4.1, 35.88], [-5.55, 5.56, 35.32], [-3.61, 3.61, 35.43], [-6.17, 8.28, 35.05], [-6.67, 6.67, 34.63], [-4.55, 4.55, 34.35], [-3.47, 5.53, 33.41], [-6.64, 6.64, 32.78], [-5.18, 7.4, 31.92], [-3.27, 5.35, 31.67], [-3.7, 3.7, 31.18], [-6.24, 8.4, 30.94], [-4.28, 6.44, 30.92], [-7.71, 7.71, 31.48], [-9.77, 7.67, 48.12], [-0.64, 0.65, 48.6], [-7.04, 11.24, 48.67], [-1.25, 3.35, 47.88], [-1.62, 1.62, 47.72], [-8.09, 12.31, 47.73], [-10.83, 8.74, 46.77], [-1.3, 1.3, 46.02], [-0.2, 2.3, 45.15], [-10.71, 8.61, 44.97], [-6.97, 11.17, 44.56], [-1.15, 3.25, 44.1], [0.81, 1.29, 44.2], [-2.75, 2.76, 43.68], [0.62, 1.48, 42.49], [-6.05, 10.26, 41.96], [-0.97, 0.97, 41.99], [-10.89, 8.78, 41.75], [-7.17, 11.37, 41.29], [-1.93, 1.93, 40.92], [-0.85, 2.95, 39.99], [-7.06, 11.26, 39.57], [-10.18, 8.08, 38.64], [-0.73, 2.84, 38.27], [-1.22, 1.23, 37.81], [-11.14, 9.04, 37.57], [-1.85, 3.96, 37.6], [-0.12, 0.13, 37.08], [-9.36, 7.26, 35.88], [-0.29, 0.29, 35.39], [-6.76, 10.96, 35.43], [-0.93, 3.02, 35.07], [-1.38, 1.38, 34.67], [-7.72, 11.92, 34.39], [-10.82, 8.73, 33.5], [-1.14, 1.14, 32.98], [-0.01, 2.01, 31.97], [-10.61, 8.5, 31.8], [-6.84, 11.05, 31.48], [-1.01, 3.08, 31.02], [0.97, 1.12, 30.99], [-2.58, 2.59, 30.5]], "relaxed_positions_A": [[-6.3, 10.51, 7.33], [-8.4, 8.41, 7.37], [-8.4, 8.4, 10.15], [-6.3, 10.51, 10.1], [-6.3, 10.51, 13.26], [-8.41, 8.41, 13.26], [-8.41, 8.41, 16.23], [-6.3, 10.51, 16.23], [-6.3, 10.51, 19.2], [-8.41, 8.41, 19.2], [-8.41, 8.41, 22.17], [-6.3, 10.51, 22.17], [-6.26, 10.47, 25.03], [-8.41, 8.41, 25.25], [-8.36, 8.36, 27.99], [-6.3, 10.5, 28.48], [-2.1, 6.31, 7.33], [-4.2, 4.21, 7.37], [-4.2, 4.2, 10.15], [-2.1, 6.3, 10.1], [-2.1, 6.3, 13.26], [-4.2, 4.2, 13.26], [-4.2, 4.2, 16.23], [-2.1, 6.3, 16.23], [-2.1, 6.3, 19.2], [-4.2, 4.2, 19.2], [-4.2, 4.2, 22.17], [-2.1, 6.3, 22.17], [-2.18, 6.39, 25.21], [-4.2, 4.2, 25.24], [-4.44, 4.43, 28.03], [-2.02, 6.22, 28.03], [-6.3, 6.31, 7.33], [-4.2, 8.41, 7.37], [-4.2, 8.4, 10.15], [-6.3, 6.3, 10.1], [-6.3, 6.3, 13.26], [-4.2, 8.41, 13.26], [-4.2, 8.41, 16.23], [-6.3, 6.3, 16.23], [-6.3, 6.3, 19.2], [-4.2, 8.41, 19.2], [-4.2, 8.41, 22.17], [-6.3, 6.3, 22.17], [-6.29, 6.29, 25.21], [-4.25, 8.46, 25.1], [-3.77, 7.98, 28.95], [-6.37, 6.37, 27.95], [-10.5, 10.51, 7.33], [0.01, 0.01, 7.37], [-8.4, 12.61, 10.15], [-10.5, 10.51, 10.1], [2.1, 2.1, 13.26], [0.0, 0.0, 13.26], [0.0, 0.0, 16.23], [2.1, 2.1, 16.23], [2.1, 2.1, 19.2], [0.0, 0.0, 19.2], [0.0, 0.0, 22.17], [-10.51, 10.51, 22.17], [-10.5, 10.5, 25.23], [-0.03, 0.03, 25.1], [-0.05, 0.05, 28.96], [-10.5, 10.5, 27.95], [-2.1, 2.1, 7.33], [0.01, 4.21, 7.37], [0.0, 4.2, 10.15], [-2.1, 2.1, 10.1], [-2.1, 2.1, 13.26], [0.0, 4.2, 13.26], [0.0, 4.2, 16.23], [-2.1, 2.1, 16.23], [-2.1, 2.1, 19.2], [0.0, 4.2, 19.2], [0.0, 4.2, 22.17], [-2.1, 2.1, 22.17], [-2.02, 2.02, 25.02], [-0.02, 4.23, 25.27], [0.17, 4.04, 28.03], [-2.29, 2.29, 28.4], [-0.31, 6.62, 48.13], [-3.79, 8.01, 48.61], [-1.78, 5.99, 48.69], [-8.6, 6.51, 47.89], [-4.77, 8.98, 47.73], [-2.84, 7.05, 47.75], [-1.37, 7.69, 46.78], [-4.45, 8.66, 46.04], [-7.55, 5.45, 45.17], [-1.25, 7.55, 44.98], [-1.71, 5.92, 44.57], [-8.5, 6.41, 44.11], [-6.54, 4.44, 44.22], [-5.9, 10.11, 43.69], [-6.73, 4.63, 42.5], [-0.79, 5.0, 41.98], [-4.12, 8.32, 42.0], [-1.43, 7.73, 41.76], [-1.91, 6.12, 41.31], [-5.08, 9.29, 40.94], [-8.2, 6.1, 40.01], [-1.8, 6.0, 39.58], [-0.72, 7.02, 38.65], [-8.08, 5.99, 38.28], [-4.37, 8.58, 37.82], [-1.68, 7.99, 37.59], [-9.21, 7.11, 37.61], [-3.27, 7.48, 37.09], [0.1, 6.2, 35.9], [-3.42, 7.63, 35.38], [-1.5, 5.7, 35.41], [-8.28, 6.17, 35.08], [-4.53, 8.73, 34.65], [-2.45, 6.65, 34.33], [-1.32, 7.66, 33.42], [-4.31, 8.51, 32.96], [-7.41, 5.19, 31.92], [-1.16, 7.48, 31.67], [-1.56, 5.76, 31.49], [-8.42, 6.25, 30.96], [-2.25, 8.49, 30.93], [-5.86, 10.06, 30.52], [-7.66, 9.77, 48.13], [1.46, 2.75, 48.61], [-9.13, 9.14, 48.69], [0.86, 5.46, 47.89], [0.49, 3.72, 47.73], [-10.19, 10.2, 47.75], [-8.73, 10.84, 46.78], [0.8, 3.4, 46.04], [1.91, 4.4, 45.17], [-8.6, 10.71, 44.98], [-9.07, 9.07, 44.57], [0.96, 5.35, 44.11], [2.92, 3.39, 44.22], [-0.64, 4.86, 43.69], [2.73, 3.58, 42.5], [-8.15, 8.15, 41.98], [1.13, 3.07, 42.0], [-8.78, 10.88, 41.76], [-9.27, 9.27, 41.31], [0.17, 4.03, 40.94], [1.26, 5.05, 40.01], [-9.15, 9.16, 39.58], [-8.07, 10.18, 38.65], [1.37, 4.94, 38.28], [0.88, 3.33, 37.82], [-9.03, 11.14, 37.59], [0.25, 6.06, 37.61], [1.98, 2.23, 37.09], [-7.26, 9.36, 35.9], [1.8, 2.4, 35.37], [-8.86, 8.85, 35.46], [1.19, 5.12, 35.1], [0.69, 3.51, 34.66], [-9.81, 9.81, 34.4], [-8.72, 10.82, 33.51], [0.74, 3.46, 32.86], [2.18, 4.22, 31.98], [-8.51, 10.63, 31.79], [-8.92, 8.92, 31.53], [1.11, 5.24, 31.06], [3.07, 3.25, 31.0], [-0.38, 4.58, 31.53], [-2.41, 4.52, 48.13], [-5.89, 5.91, 48.61], [-3.88, 3.89, 48.69], [-6.5, 8.61, 47.89], [-6.87, 6.88, 47.73], [-4.94, 4.95, 47.75], [-3.48, 5.58, 46.78], [-6.55, 6.56, 46.04], [-5.45, 7.56, 45.17], [-3.35, 5.45, 44.98], [-3.81, 3.82, 44.57], [-6.4, 8.51, 44.11], [-4.44, 6.55, 44.22], [-8.0, 8.01, 43.69], [-4.63, 6.73, 42.5], [-2.89, 2.9, 41.98], [-6.22, 6.22, 42.0], [-3.53, 5.63, 41.76], [-4.02, 4.01, 41.31], [-7.18, 7.19, 40.94], [-6.1, 8.2, 40.01], [-3.9, 3.9, 39.58], [-2.82, 4.92, 38.65], [-5.98, 8.09, 38.28], [-6.47, 6.48, 37.82], [-3.78, 5.89, 37.59], [-7.1, 9.21, 37.61], [-5.37, 5.38, 37.09], [-2.0, 4.1, 35.9], [-5.55, 5.55, 35.34], [-3.61, 3.61, 35.45], [-6.17, 8.28, 35.08], [-6.67, 6.67, 34.63], [-4.54, 4.54, 34.35], [-3.46, 5.53, 33.42], [-6.64, 6.64, 32.8], [-5.19, 7.41, 31.92], [-3.28, 5.37, 31.67], [-3.71, 3.71, 31.2], [-6.25, 8.42, 30.96], [-4.29, 6.45, 30.93], [-7.73, 7.73, 31.45], [-9.77, 7.67, 48.13], [-0.64, 0.65, 48.61], [-7.03, 11.24, 48.69], [-1.24, 3.35, 47.89], [-1.62, 1.62, 47.73], [-8.09, 12.3, 47.75], [-10.83, 8.74, 46.78], [-1.3, 1.3, 46.04], [-0.2, 2.3, 45.17], [-10.7, 8.61, 44.98], [-6.96, 11.17, 44.57], [-1.14, 3.25, 44.11], [0.81, 1.29, 44.22], [-2.75, 2.75, 43.69], [0.62, 1.47, 42.5], [-6.05, 10.26, 41.98], [-0.97, 0.97, 42.0], [-10.88, 8.78, 41.76], [-7.17, 11.37, 41.31], [-1.93, 1.93, 40.94], [-0.84, 2.95, 40.01], [-7.05, 11.26, 39.58], [-10.17, 8.07, 38.65], [-0.73, 2.84, 38.28], [-1.22, 1.23, 37.82], [-11.13, 9.04, 37.59], [-1.85, 3.95, 37.61], [-0.12, 0.13, 37.09], [-9.36, 7.25, 35.9], [-0.28, 0.29, 35.41], [-6.76, 10.96, 35.45], [-0.92, 3.02, 35.1], [-1.38, 1.38, 34.68], [-7.72, 11.92, 34.39], [-10.82, 8.72, 33.51], [-1.14, 1.14, 32.99], [-0.02, 2.02, 31.98], [-10.63, 8.51, 31.79], [-6.85, 11.05, 31.48], [-1.04, 3.09, 31.06], [0.95, 1.13, 31.0], [-2.6, 2.6, 30.5]], "largest_force_eV_per_A": 0.025}, "notes_on_the_results": {"warnings": ["Spin–orbit coupling may close or invert PbS's gap, so its edges may be out by a few tenths of an eV.", "The comparison with measurements had no search of the whole zone, and took every spin–orbit shift from r²SCAN, so it doesn't test how the edges of PbS are found here."]}, "run_times": ["structure search with the learned potential PET-MAD and D3 (248 atoms): 1,004 s on 16 vCPUs (AMD EPYC).", "r²SCAN+rVV10 potentials and edges of a bulk crystal in our DFT code, 2 runs (2 to 14 atoms): 5 to 7 s each on 16 vCPUs (AMD EPYC).", "HSE06 band edges of a bulk crystal in our DFT code, 2 runs (2 to 14 atoms): 8 to 12 s each on 16 vCPUs (AMD EPYC).", "r²SCAN+rVV10 relaxation of a slab in our DFT code, 3 runs (80 to 248 atoms): 32 to 1,299 s each on 16 vCPUs (AMD EPYC, Intel Xeon).", "r²SCAN+rVV10 single point of a slab in our DFT code, 3 runs (80 to 248 atoms): 23 to 305 s each on 16 vCPUs (AMD EPYC, Intel Xeon).", "HSE06 band edges of PbS, at listed points and over the zone, in our DFT code (2 atoms): 9 s on 16 vCPUs (AMD EPYC).", "HSE06 band edges of PbS over the zone, without and with spin–orbit coupling, each started from r²SCAN, in our DFT code (2 atoms): 54 s on 16 vCPUs (Intel Xeon).", "HSE06 band edges of Si₃N₄, at listed points and over the zone, in our DFT code (14 atoms): 13 s on 16 vCPUs (Intel Xeon)."]}